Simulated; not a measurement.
{"material": "C2/m Ta₂Te₃(20-1) on I4₁/a SrWO₄(101)", "family": "metals on semiconductors and insulators", "design": {"substrate": "SrWO4", "film": "Ta2Te3", "fit": 1}, "method": "One abrupt interface between two stoichiometric slabs in vacuum, at 0 K, with the film strained to the substrate. Indices are on the axes of each space group's standard setting. Each crystal was relaxed beforehand in r²SCAN+rVV10 in VASP. The learned potential PET-MAD ranked its faces and endings, and with D3 chose the arrangement, and but for magnetic metals and some other magnets set the film's thinning and inner displacements and each slab's far face, which DFT holds as they are. r²SCAN+rVV10 in our DFT code (PAW, 480 eV, dipole correction) relaxed up to 6 Å on each side of the interface, and the same atoms of each slab alone, for up to three pairs of endings. The values are those of the pair with the highest work of separation less the cost of its two cuts, which is the potential's less what the bare slabs gain in DFT. Band edges are those of the unstrained bulk crystals in HSE06, plus any spin–orbit shift from r²SCAN in VASP, lined up by the atoms' potentials in each slab's middle, and followed to the interface along any field there.", "check_against_measurements": {"summary": "The barriers were compared with published measurements on 249 pairs, whatever face was measured and with a pair's two barriers related by its measured gap, and were 0.45 eV off for electrons and 0.53 for holes (root mean square), with the largest misses on wide gaps. Their differences between two substrates under one metal beat predicting none, though for electrons only narrowly without the gaps of over 5 eV, but those between two metals on one substrate didn't: they were 0.44 eV off against 0.38, though 70% of those measured at 0.2 eV or more had the right sign. The works were compared with those of 62 pairs, mostly from liquid drops on ceramics or glass and then raised by 28% (the median by which the solid metals' calculated surface energies exceed their liquids' measured surface tensions), and were 0.76 J/m² too high on average, most of all on nitrides, SiC and diamond, and their differences were worse than predicting none (1.04 against 0.54 J/m²). The dipole is unchecked. Where two metals' barriers were calculated to differ by 0.65 eV or more, the measured difference was typically a third of that, so a ranking of metals is the calculation's, and may not hold in real contacts. The 25 electron barriers that were calculated at 0.6 eV or less, with 1.5 eV or more for holes, were 0.5 eV too low on average. About a fifth of the library was added after this comparison: most of its magnets, ordered alloys and semimetals, every crystal of over 24 atoms, and those with Pr, Nd or a noble gas. Eleven electron barriers with those metals, seven of them Cr's, were then 0.77 eV off, or 0.43 without Cr on BN, which was 2.2 eV too low. Three more were stopped unfinished.", "properties": {"electron barrier": {"bar": "missed, with an error in a change of substrate of 0.63 eV, against a bar of 0.40 and 1.31 for predicting no change", "least_change_taken_as_resolved": "0.65 eV"}, "hole barrier": {"bar": "missed, with an error in a change of substrate of 0.80 eV, against a bar of 0.40 and 1.71 for predicting no change", "least_change_taken_as_resolved": "0.8 eV"}}, "failed": {"a barrier's change between two metals on one substrate": "an error of 0.44 eV, against a bar of 0.40 and 0.38 for predicting no change", "work of separation": "an error in a change of 1.04 J/m², against a bar of 0.45 and 0.54 for predicting no change"}}, "known_limit": "Against measurements of liquid metals on crystals with a gap, this method's works of separation did worse than predicting no change. They are those of ideal, clean faces, and can be many times the measured ones, above all on diamond, SiC and nitrides. Our DFT code often warns that a k-mesh, which is shifted off Γ, lacks the crystal's symmetry. For 107 bulk crystals with that warning, the HSE06 gaps were within 0.1 eV of VASP's. Its effect on the slabs is untested.", "warnings": ["Nothing tests how far the two crystals would react in time, or whether this interface could be grown. Other faces, endings or oxygen contents can give very different values."], "substrate": {"formula": "SrWO4", "space_group": "I4_1/a", "lattice_lengths_A": [5.406, 5.406, 11.843], "face": "(101)", "cells_in_the_ending": 1, "outer_planes_before_relaxing": "SrO, O at 0.5 Å, O at 0.9 Å, WO at 1.4 Å", "on_the_relaxed_bare_face": "each element's outermost atom lies at a depth of 0.0 Å for O, 0.3 Å for Sr and 1.2 Å for W", "hse06_gap_eV": 5.95, "r2scan_rvv10_gap_without_spin_orbit_coupling_eV": 4.91, "spin_orbit_coupling_included": true, "bare_ionisation_energy_eV": 6.68, "bare_electron_affinity_eV": 0.73}, "film": {"formula": "Ta2Te3", "space_group": "C2/m", "lattice_lengths_A": [14.65, 3.519, 12.299], "face": "(20-1)", "cells_in_the_ending": 1, "outer_planes_before_relaxing": "Te, Te₂ at 0.8 Å, Ta at 1.9 Å, Ta at 2.3 Å", "on_the_relaxed_bare_face": "each element's outermost atom lies at a depth of 0.0 Å for Te and 2.0 Å for Ta", "note": "The lattice lengths are the unstrained crystal's, and the bare levels the strained film's.", "bare_work_function_eV": 4.77}, "fit": "3 cells of Ta₂Te₃(20-1) on 3 of SrWO₄(101), with [1-12] along [1-3-1], in 105.6 Å² and 204 atoms; the film is strained by +1.2% and −3.8% in the plane and +1.4% along its normal", "values": {"electron_barrier_eV": 3.81, "hole_barrier_eV": 2.14, "work_of_separation_J_per_m2": 0.32, "shortest_distance_across_A": 3.18, "interface_dipole_eV": 0.22}, "standard_errors": {}, "definitions": {"electron_barrier_eV": "The substrate's conduction edge less the Fermi level.", "hole_barrier_eV": "The Fermi level less the substrate's valence edge.", "work_of_separation_J_per_m2": "The energy to part the interface into two relaxed slabs, with the film still strained.", "shortest_distance_across_A": "The shortest distance between an atom of the substrate and one of the film.", "interface_dipole_eV": "How far joining raises the film's levels against the substrate's, from where a common vacuum level puts them."}, "search": ["the learned potential PET-MAD, with D3's dispersion, relaxed 32 placings, and has a work of separation of 0.41 J/m² for this one", "SrWO₄ ends, before relaxing and in one cell of its face, in SrO, O at 0.5 Å, O at 0.9 Å, WO at 1.4 Å", "Ta₂Te₃ ends, before relaxing and in one cell of its face, in Te, Te₂ at 0.8 Å, Ta at 1.9 Å, Ta at 2.3 Å"], "other_endings": [], "bonding": "shortest distance across 3.18 Å (Te–O, the film's atom first); contacts within 1.17 times their covalent radii and 0.7 Å of both atoms' shortest: Te–Sr 4.7 per nm² at 3.44–3.64 Å", "structure": {"cell_A": [[8.109, 6.509, 0.0], [-8.109, 6.509, 0.0], [0.0, 0.0, 48.0]], "symbols": "Sr O O O W O O W O O O Sr Sr O O O W O O W O O O Sr Sr O O O W O O W O O O Sr Sr O O O W O O W O O O Sr Sr O O O W O O W O O O Sr Sr O O O W O O W O O O Sr Sr O O O W O O W O O O Sr Sr O O O W O O W O O O Sr Sr O O O W O O W O O O Sr Sr O O O W O O W O O O Sr Sr O O O W O O W O O O Sr Sr O O O W O O W O O O Sr Te Te Te Ta Ta Ta Ta Te Te Te Te Te Te Ta Ta Ta Ta Te Te Te Te Te Te Ta Ta Ta Ta Te Te Te Te Te Te Ta Ta Ta Ta Te Te Te Te Te Te Ta Ta Ta Ta Te Te Te Te Te Te Ta Ta Ta Ta Te Te Te", "substrate_atoms": 144, "positions_from_the_learned_potential_A": [[0.06, 7.89, 7.69], [-3.77, 5.99, 7.4], [0.66, 10.23, 7.81], [3.41, 9.23, 8.32], [-0.0, 11.69, 8.57], [-6.73, 6.29, 8.89], [1.44, 7.74, 9.68], [2.71, 8.97, 9.92], [-3.53, 4.8, 10.12], [1.92, 10.4, 10.66], [-1.39, 8.4, 11.0], [-5.41, 6.25, 11.12], [-0.0, 10.1, 12.36], [1.43, 7.98, 12.47], [-7.33, 5.98, 12.84], [-4.63, 5.08, 13.25], [2.7, 7.41, 13.58], [-1.43, 8.63, 13.88], [1.43, 10.0, 14.52], [-5.41, 4.71, 14.81], [1.93, 7.03, 15.15], [-6.18, 6.14, 15.56], [-4.13, 4.14, 15.93], [-0.0, 8.53, 16.04], [-0.0, 12.34, 17.27], [1.43, 10.23, 17.39], [-1.93, 8.22, 17.76], [0.78, 7.33, 18.16], [2.7, 9.65, 18.5], [-4.13, 4.36, 18.8], [-6.68, 5.74, 19.44], [0.0, 6.96, 19.73], [1.93, 9.28, 20.07], [-0.78, 8.38, 20.48], [-4.14, 6.38, 20.84], [0.0, 10.77, 20.99], [2.72, 8.1, 22.21], [-6.7, 5.97, 22.32], [-4.62, 3.96, 22.69], [0.79, 9.52, 23.09], [-5.4, 5.39, 23.42], [1.26, 6.62, 23.67], [-1.43, 8.07, 24.4], [-0.06, 9.22, 24.64], [-6.15, 5.09, 24.99], [-0.75, 10.71, 25.31], [1.02, 8.49, 25.84], [-2.74, 6.52, 25.76], [-5.34, 7.89, 7.69], [7.05, 5.99, 7.4], [3.36, 3.72, 7.81], [-1.99, 9.23, 8.32], [2.7, 5.18, 8.57], [4.09, 6.29, 8.89], [-3.97, 7.74, 9.68], [-2.69, 8.97, 9.92], [-0.83, 11.31, 10.12], [4.62, 3.89, 10.66], [1.32, 1.89, 11.0], [5.4, 6.25, 11.12], [2.7, 3.59, 12.36], [-3.98, 7.98, 12.47], [3.48, 5.98, 12.84], [6.18, 5.08, 13.25], [-2.7, 7.41, 13.58], [1.27, 2.12, 13.88], [4.13, 3.49, 14.52], [5.41, 4.71, 14.81], [-3.48, 7.03, 15.15], [4.63, 6.14, 15.56], [-1.43, 10.64, 15.93], [-5.41, 8.53, 16.04], [2.7, 5.83, 17.27], [4.13, 3.72, 17.39], [0.78, 1.71, 17.76], [-4.63, 7.33, 18.16], [-2.7, 9.65, 18.5], [-1.43, 10.87, 18.8], [4.13, 5.74, 19.44], [-5.41, 6.96, 19.73], [-3.48, 9.28, 20.07], [1.93, 1.88, 20.48], [6.68, 6.39, 20.83], [2.71, 4.26, 21.01], [-2.71, 8.09, 22.19], [4.12, 5.97, 22.32], [-1.93, 10.47, 22.66], [3.52, 3.03, 23.16], [5.4, 5.37, 23.43], [-4.13, 6.61, 23.7], [1.32, 1.55, 24.4], [2.68, 2.69, 24.72], [4.62, 5.09, 24.98], [1.98, 4.15, 25.42], [-4.38, 8.42, 25.91], [8.08, 6.51, 25.69], [5.47, 7.89, 7.69], [1.64, 5.99, 7.4], [-2.05, 3.72, 7.81], [0.71, 2.72, 8.32], [-2.7, 5.18, 8.57], [-1.32, 6.29, 8.89], [-1.26, 1.23, 9.68], [0.01, 2.46, 9.92], [1.88, 4.8, 10.12], [-0.78, 3.89, 10.66], [4.02, 8.4, 11.0], [-0.0, 6.25, 11.12], [-2.7, 3.59, 12.36], [-1.27, 1.47, 12.47], [-1.93, 5.98, 12.84], [0.78, 5.08, 13.25], [0.0, 0.9, 13.58], [3.98, 8.63, 13.88], [-1.27, 3.49, 14.52], [-0.0, 4.71, 14.81], [7.33, 7.03, 15.15], [-0.78, 6.14, 15.56], [1.27, 4.14, 15.93], [5.41, 8.53, 16.04], [-2.7, 5.83, 17.27], [-1.27, 3.72, 17.39], [3.48, 8.22, 17.76], [6.18, 7.33, 18.16], [-0.0, 3.14, 18.5], [1.27, 4.36, 18.8], [-1.27, 5.74, 19.44], [5.41, 6.96, 19.73], [-0.78, 2.77, 20.07], [4.63, 8.38, 20.48], [1.28, 6.39, 20.83], [-2.7, 4.26, 21.0], [-0.01, 1.6, 22.2], [-1.3, 5.97, 22.31], [0.77, 3.96, 22.68], [-1.91, 3.06, 23.16], [-0.02, 5.38, 23.42], [6.66, 6.62, 23.68], [4.04, 8.08, 24.48], [-2.71, 2.72, 24.74], [-0.75, 5.13, 25.0], [-3.38, 4.18, 25.49], [-1.57, 1.99, 25.88], [2.62, 6.48, 25.72], [0.28, 2.7, 40.6], [1.09, 6.23, 39.82], [4.69, 7.65, 39.73], [-1.67, 3.07, 38.62], [1.37, 3.85, 38.27], [3.24, 6.08, 37.89], [6.29, 6.86, 37.56], [-0.07, 2.28, 36.45], [0.81, 5.87, 36.34], [4.35, 7.24, 35.6], [-0.82, 4.05, 33.15], [2.7, 5.41, 32.42], [6.32, 6.84, 32.34], [-0.05, 2.27, 31.18], [0.26, 5.21, 30.85], [4.87, 5.25, 30.53], [5.23, 8.24, 30.2], [-1.16, 3.63, 28.99], [2.44, 5.07, 28.96], [5.91, 6.41, 28.25], [-2.43, 4.87, 40.6], [-1.61, 8.4, 39.82], [1.98, 9.82, 39.73], [-4.38, 5.24, 38.62], [-1.34, 6.02, 38.27], [0.54, 8.24, 37.89], [3.59, 9.03, 37.56], [-2.78, 4.45, 36.45], [-1.89, 8.04, 36.34], [1.65, 9.41, 35.6], [-3.52, 6.22, 33.15], [0.02, 7.59, 32.42], [3.61, 9.0, 32.35], [-2.73, 4.43, 31.19], [-2.42, 7.39, 30.87], [2.17, 7.44, 30.49], [2.53, 10.4, 30.2], [-3.85, 5.81, 29.02], [-0.27, 7.24, 28.93], [3.32, 8.66, 28.22], [-5.13, 7.04, 40.6], [3.8, 4.06, 39.82], [-0.72, 11.99, 39.73], [1.03, 0.9, 38.62], [-4.04, 8.19, 38.27], [-2.16, 10.41, 37.89], [0.88, 11.2, 37.56], [-5.48, 6.62, 36.45], [3.52, 3.7, 36.34], [-1.06, 11.58, 35.6], [1.88, 1.88, 33.15], [-2.7, 9.74, 32.44], [0.91, 11.18, 32.33], [-5.46, 6.61, 31.18], [2.99, 3.03, 30.85], [-0.55, 9.62, 30.51], [-0.19, 12.57, 30.18], [1.55, 1.48, 28.99], [-2.95, 9.41, 28.94], [0.6, 10.74, 28.25]], "relaxed_positions_A": [[0.06, 7.89, 7.69], [-3.77, 5.99, 7.4], [0.66, 10.23, 7.81], [3.41, 9.23, 8.32], [-0.0, 11.69, 8.57], [-6.73, 6.29, 8.89], [1.44, 7.74, 9.68], [2.71, 8.97, 9.92], [-3.53, 4.8, 10.12], [1.92, 10.4, 10.66], [-1.39, 8.4, 11.0], [-5.41, 6.25, 11.12], [0.0, 10.1, 12.36], [1.43, 7.98, 12.47], [-7.33, 5.98, 12.84], [-4.63, 5.08, 13.25], [2.7, 7.41, 13.58], [-1.43, 8.63, 13.88], [1.43, 10.0, 14.52], [-5.41, 4.71, 14.81], [1.93, 7.03, 15.15], [-6.18, 6.14, 15.56], [-4.13, 4.14, 15.93], [0.0, 8.53, 16.04], [0.0, 12.34, 17.27], [1.43, 10.23, 17.39], [-1.93, 8.22, 17.76], [0.78, 7.33, 18.16], [2.7, 9.65, 18.5], [-4.13, 4.36, 18.8], [-6.68, 5.74, 19.44], [0.0, 6.96, 19.73], [1.93, 9.28, 20.07], [-0.78, 8.38, 20.48], [-4.15, 6.37, 20.85], [0.0, 10.77, 20.98], [2.72, 8.11, 22.18], [-6.71, 5.96, 22.33], [-4.61, 3.96, 22.69], [0.83, 9.55, 23.13], [-5.4, 5.39, 23.41], [1.25, 6.64, 23.64], [-1.4, 8.07, 24.39], [-0.03, 9.21, 24.67], [-6.12, 5.11, 25.0], [-0.71, 10.69, 25.37], [1.03, 8.47, 25.88], [-2.74, 6.5, 25.67], [-5.34, 7.89, 7.69], [7.05, 5.99, 7.4], [3.36, 3.72, 7.81], [-1.99, 9.23, 8.32], [2.7, 5.18, 8.57], [4.09, 6.29, 8.89], [-3.97, 7.74, 9.68], [-2.69, 8.97, 9.92], [-0.83, 11.31, 10.12], [4.62, 3.89, 10.66], [1.32, 1.89, 11.0], [5.4, 6.25, 11.12], [2.7, 3.59, 12.36], [-3.98, 7.98, 12.47], [3.48, 5.98, 12.84], [6.18, 5.08, 13.25], [-2.7, 7.41, 13.58], [1.27, 2.12, 13.88], [4.13, 3.49, 14.52], [5.41, 4.71, 14.81], [-3.48, 7.03, 15.15], [4.63, 6.14, 15.56], [-1.43, 10.64, 15.93], [-5.41, 8.53, 16.04], [2.7, 5.83, 17.27], [4.13, 3.72, 17.39], [0.78, 1.71, 17.76], [-4.63, 7.33, 18.16], [-2.7, 9.65, 18.5], [-1.43, 10.87, 18.8], [4.13, 5.74, 19.44], [-5.41, 6.96, 19.73], [-3.48, 9.28, 20.07], [1.93, 1.88, 20.48], [6.67, 6.38, 20.84], [2.71, 4.26, 20.99], [-2.71, 8.11, 22.17], [4.1, 5.96, 22.33], [-1.91, 10.47, 22.68], [3.55, 3.05, 23.18], [5.4, 5.38, 23.42], [-4.13, 6.63, 23.67], [1.35, 1.56, 24.39], [2.71, 2.68, 24.73], [4.66, 5.1, 25.0], [2.01, 4.13, 25.47], [-4.35, 8.4, 25.93], [8.09, 6.51, 25.62], [5.47, 7.89, 7.69], [1.64, 5.99, 7.4], [-2.05, 3.72, 7.81], [0.71, 2.72, 8.32], [-2.7, 5.18, 8.57], [-1.32, 6.29, 8.89], [-1.26, 1.23, 9.68], [0.01, 2.46, 9.92], [1.88, 4.8, 10.12], [-0.78, 3.89, 10.66], [4.02, 8.4, 11.0], [-0.0, 6.25, 11.12], [-2.7, 3.59, 12.36], [-1.27, 1.47, 12.47], [-1.93, 5.98, 12.84], [0.78, 5.08, 13.25], [0.0, 0.9, 13.58], [3.98, 8.63, 13.88], [-1.27, 3.49, 14.52], [0.0, 4.71, 14.81], [7.33, 7.03, 15.15], [-0.78, 6.14, 15.56], [1.27, 4.14, 15.93], [5.41, 8.53, 16.04], [-2.7, 5.83, 17.27], [-1.27, 3.72, 17.39], [3.48, 8.22, 17.76], [6.18, 7.33, 18.16], [0.0, 3.14, 18.5], [1.27, 4.36, 18.8], [-1.27, 5.74, 19.44], [5.41, 6.96, 19.73], [-0.78, 2.77, 20.07], [4.63, 8.38, 20.48], [1.27, 6.38, 20.84], [-2.7, 4.26, 20.98], [-0.01, 1.6, 22.18], [-1.31, 5.97, 22.31], [0.79, 3.96, 22.68], [-1.88, 3.07, 23.18], [-0.01, 5.39, 23.4], [6.65, 6.64, 23.66], [4.05, 8.08, 24.47], [-2.69, 2.7, 24.74], [-0.72, 5.13, 24.99], [-3.35, 4.16, 25.51], [-1.56, 1.96, 25.89], [2.62, 6.46, 25.64], [0.26, 2.64, 40.59], [1.08, 6.17, 39.81], [4.67, 7.59, 39.72], [-1.69, 3.01, 38.6], [1.35, 3.79, 38.26], [3.23, 6.01, 37.88], [6.28, 6.8, 37.55], [-0.09, 2.22, 36.44], [0.8, 5.81, 36.33], [4.33, 7.18, 35.59], [-0.83, 3.99, 33.14], [2.68, 5.37, 32.44], [6.31, 6.83, 32.4], [-0.03, 2.25, 31.12], [0.23, 5.17, 30.87], [4.91, 5.25, 30.57], [5.2, 8.2, 30.27], [-1.14, 3.62, 28.96], [2.45, 5.07, 29.0], [5.91, 6.4, 28.28], [-2.44, 4.81, 40.59], [-1.62, 8.34, 39.81], [1.97, 9.76, 39.72], [-4.39, 5.18, 38.6], [-1.35, 5.96, 38.26], [0.53, 8.18, 37.88], [3.57, 8.97, 37.55], [-2.79, 4.39, 36.44], [-1.9, 7.98, 36.33], [1.63, 9.35, 35.59], [-3.54, 6.16, 33.14], [-0.01, 7.54, 32.43], [3.6, 9.0, 32.4], [-2.72, 4.42, 31.13], [-2.46, 7.35, 30.88], [2.21, 7.43, 30.55], [2.5, 10.36, 30.26], [-3.85, 5.78, 28.99], [-0.26, 7.23, 28.98], [3.31, 8.64, 28.26], [-5.14, 6.98, 40.59], [3.78, 4.0, 39.81], [-0.74, 11.93, 39.72], [1.02, 0.84, 38.6], [-4.06, 8.13, 38.26], [-2.18, 10.35, 37.88], [0.87, 11.14, 37.55], [-5.49, 6.56, 36.44], [3.5, 3.64, 36.33], [-1.07, 11.52, 35.59], [1.87, 1.82, 33.14], [-2.72, 9.7, 32.45], [0.9, 11.17, 32.38], [-5.44, 6.59, 31.12], [2.94, 3.01, 30.87], [-0.51, 9.6, 30.55], [-0.23, 12.53, 30.25], [1.57, 1.47, 28.97], [-2.95, 9.4, 28.98], [0.58, 10.74, 28.27]], "largest_force_eV_per_A": 0.051}, "run_times": ["structure search with the learned potential PET-MAD and D3 (204 atoms): 338 s on 16 vCPUs (Intel Xeon).", "r²SCAN+rVV10 potentials and edges of a bulk crystal in our DFT code (12 atoms): 6 s on 16 vCPUs (AMD EPYC).", "HSE06 band edges of a bulk crystal in our DFT code (12 atoms): 15 s on 16 vCPUs (Intel Xeon).", "r²SCAN+rVV10 relaxation of a slab in our DFT code, 3 runs (60 to 204 atoms): 109 to 1,038 s each on 16 vCPUs (AMD EPYC).", "r²SCAN+rVV10 single point of a slab in our DFT code (204 atoms): 341 s on 60 vCPUs (Intel Xeon).", "r²SCAN+rVV10 single point of a slab in our DFT code, 2 runs (60 to 144 atoms): 157 to 270 s each on 16 vCPUs (AMD EPYC, Intel Xeon)."]}